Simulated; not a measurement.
{"material": "Pm-3m ScPt₃(100) on P4/nmm BiOI(001)", "family": "metals on semiconductors and insulators", "design": {"substrate": "BiOI", "film": "ScPt3", "fit": 1}, "method": "One abrupt interface between two stoichiometric slabs in vacuum, at 0 K, with the film strained to the substrate. Indices are on the axes of each space group's standard setting. Each crystal was relaxed beforehand in r²SCAN+rVV10 in VASP. The learned potential PET-MAD ranked its faces and endings, and with D3 chose the arrangement, and but for magnetic metals and some other magnets set the film's thinning and inner displacements and each slab's far face, which DFT holds as they are. r²SCAN+rVV10 in our DFT code (PAW, 480 eV, dipole correction) relaxed up to 6 Å on each side of the interface, and the same atoms of each slab alone, for up to three pairs of endings. The values are those of the pair with the highest work of separation less the cost of its two cuts, which is the potential's less what the bare slabs gain in DFT. Band edges are those of the unstrained bulk crystals in HSE06, plus any spin–orbit shift, lined up by the atoms' potentials in each slab's middle, and followed to the interface along any field there. The spin–orbit shifts of BiOI are HSE06's own, on that build. They're how far the whole zone's edges move, against the mean potential, when the coupling is turned on.", "check_against_measurements": {"summary": "The barriers were compared with published measurements on 249 pairs, whatever face was measured and with a pair's two barriers related by its measured gap, and were 0.45 eV off for electrons and 0.53 for holes (root mean square), with the largest misses on wide gaps. Their differences between two substrates under one metal beat predicting none, though for electrons only narrowly without the gaps of over 5 eV, but those between two metals on one substrate didn't: they were 0.44 eV off against 0.38, though 70% of those measured at 0.2 eV or more had the right sign. The works were compared with those of 62 pairs, mostly from liquid drops on ceramics or glass and then raised by 28% (the median by which the solid metals' calculated surface energies exceed their liquids' measured surface tensions), and were 0.76 J/m² too high on average, most of all on nitrides, SiC and diamond, and their differences were worse than predicting none (1.04 against 0.54 J/m²). The dipole is unchecked. Where two metals' barriers were calculated to differ by 0.65 eV or more, the measured difference was typically a third of that, so a ranking of metals is the calculation's, and may not hold in real contacts. The 25 electron barriers that were calculated at 0.6 eV or less, with 1.5 eV or more for holes, were 0.5 eV too low on average. About a fifth of the library was added after this comparison: most of its magnets, ordered alloys and semimetals, every crystal of over 24 atoms, and those with Pr, Nd or a noble gas. Eleven electron barriers with those metals, seven of them Cr's, were then 0.77 eV off, or 0.43 without Cr on BN, which was 2.2 eV too low. Three more were stopped unfinished.", "properties": {"electron barrier": {"bar": "missed, with an error in a change of substrate of 0.63 eV, against a bar of 0.40 and 1.31 for predicting no change", "least_change_taken_as_resolved": "0.65 eV"}, "hole barrier": {"bar": "missed, with an error in a change of substrate of 0.80 eV, against a bar of 0.40 and 1.71 for predicting no change", "least_change_taken_as_resolved": "0.8 eV"}}, "failed": {"a barrier's change between two metals on one substrate": "an error of 0.44 eV, against a bar of 0.40 and 0.38 for predicting no change", "work of separation": "an error in a change of 1.04 J/m², against a bar of 0.45 and 0.54 for predicting no change"}}, "known_limit": "Against measurements of liquid metals on crystals with a gap, this method's works of separation did worse than predicting no change. They are those of ideal, clean faces, and can be many times the measured ones, above all on diamond, SiC and nitrides.", "warnings": ["Nothing tests how far the two crystals would react in time, or whether this interface could be grown. Other faces, endings or oxygen contents can give very different values."], "caution": "Some of these results are doubtful; see the notes after them.", "substrate": {"formula": "BiOI", "space_group": "P4/nmm", "lattice_lengths_A": [3.995, 3.995, 9.234], "face": "(001)", "cells_in_the_ending": 1, "outer_planes_before_relaxing": "I, Bi at 1.8 Å", "on_the_relaxed_bare_face": "each element's outermost atom lies at a depth of 0.0 Å for I, 1.9 Å for Bi and 3.1 Å for O", "hse06_gap_eV": 1.89, "r2scan_rvv10_gap_without_spin_orbit_coupling_eV": 1.91, "spin_orbit_coupling_included": true, "bare_ionisation_energy_eV": 6.88, "bare_electron_affinity_eV": 4.99}, "film": {"formula": "ScPt3", "space_group": "Pm-3m", "lattice_lengths_A": [3.973, 3.973, 3.973], "face": "(100)", "cells_in_the_ending": 1, "outer_planes_before_relaxing": "ScPt, Pt₂ at 2.0 Å", "on_the_relaxed_bare_face": "each element's outermost atom lies at a depth of 0.0 Å for Sc and 0.0 Å for Pt", "note": "The lattice lengths are the unstrained crystal's, and the bare levels the strained film's.", "bare_work_function_eV": 4.62}, "fit": "1 cell of ScPt₃(100) on 1 of BiOI(001), with [001] along [100], in 16.0 Å² and 24 atoms; the film is strained by +0.5% and +0.5% in the plane and −0.4% along its normal", "values": {"electron_barrier_eV": null, "hole_barrier_eV": null, "work_of_separation_J_per_m2": 0.89, "shortest_distance_across_A": 2.63, "interface_dipole_eV": null}, "standard_errors": {"electron_barrier_eV": null, "hole_barrier_eV": null, "interface_dipole_eV": null}, "definitions": {"electron_barrier_eV": "The substrate's conduction edge less the Fermi level.", "hole_barrier_eV": "The Fermi level less the substrate's valence edge.", "work_of_separation_J_per_m2": "The energy to part the interface into two relaxed slabs, with the film still strained.", "shortest_distance_across_A": "The shortest distance between an atom of the substrate and one of the film.", "interface_dipole_eV": "How far joining raises the film's levels against the substrate's, from where a common vacuum level puts them.", "standard_errors": "Rough allowances for tied endings, a field in a slab, charge in r²SCAN's bands or a semimetal's gap on the k-mesh. They aren't statistical, and leave out the method's own error."}, "search": ["the learned potential PET-MAD, with D3's dispersion, relaxed 32 placings of 2 pairs of endings, and has a work of separation of 1.12 J/m² for this one", "BiOI ends, before relaxing and in one cell of its face, in I, Bi at 1.8 Å", "ScPt₃ ends, before relaxing and in one cell of its face, in ScPt, Pt₂ at 2.0 Å"], "other_endings": null, "bonding": "shortest distance across 2.63 Å (Pt–I, the film's atom first); contacts within 1.17 times their covalent radii and 0.7 Å of both atoms' shortest: Pt–I 6.3 per nm² at 2.63 Å", "structure": {"cell_A": [[3.995, 0.0, 0.0], [0.0, 3.995, 0.0], [0.0, 0.0, 40.96]], "symbols": "I Bi O O Bi I I Bi O O Bi I Pt Pt Sc Pt Pt Pt Sc Pt Pt Pt Sc Pt", "substrate_atoms": 12, "positions_from_the_learned_potential_A": [[2.0, 0.0, 6.58], [3.99, 1.99, 8.43], [3.99, 3.99, 9.65], [2.0, 2.0, 9.65], [2.0, 0.0, 10.87], [0.0, 2.0, 12.71], [2.0, 0.0, 15.82], [0.0, 2.0, 17.66], [3.99, 3.99, 18.93], [2.0, 2.0, 18.94], [2.0, 3.99, 20.08], [0.01, 1.99, 22.12], [0.56, 3.49, 34.38], [2.56, 1.49, 34.38], [2.56, 3.49, 32.54], [0.56, 1.49, 32.48], [0.56, 3.49, 30.53], [2.56, 1.49, 30.53], [2.56, 3.49, 28.6], [0.56, 1.5, 28.57], [0.58, 3.48, 26.59], [2.57, 1.48, 26.59], [2.59, 3.46, 24.67], [0.62, 1.44, 24.64]], "relaxed_positions_A": [[2.0, 0.0, 6.58], [3.99, 1.99, 8.43], [3.99, 3.99, 9.65], [2.0, 2.0, 9.65], [2.0, 0.0, 10.87], [0.0, 2.0, 12.71], [2.0, 0.0, 15.82], [0.0, 2.0, 17.66], [4.0, 3.99, 18.91], [2.01, 1.99, 18.91], [2.0, 3.99, 20.09], [0.06, 1.95, 22.11], [0.54, 3.51, 34.39], [2.53, 1.51, 34.39], [2.54, 3.51, 32.55], [0.54, 1.51, 32.49], [0.54, 3.51, 30.54], [2.53, 1.51, 30.54], [2.54, 3.51, 28.6], [0.53, 1.52, 28.58], [0.54, 3.51, 26.59], [2.54, 1.51, 26.59], [2.55, 3.5, 24.68], [0.58, 1.47, 24.65]], "largest_force_eV_per_A": 0.012}, "notes_on_the_results": {"warnings": ["The Fermi level has reached r²SCAN's own conduction band, whose carriers hold it back, so the barriers are less sure. The edges are read just behind the relaxed atoms.", "The comparison with measurements had no search of the whole zone, and took every spin–orbit shift from r²SCAN, so it doesn't test how the edges of BiOI are found here."], "why_null": "Values of electron_barrier_eV, hole_barrier_eV, interface_dipole_eV and other_endings that aren't known to be sound are left out."}, "run_times": ["structure search with the learned potential PET-MAD and D3 (24 atoms): 72 s on 16 vCPUs (AMD EPYC).", "r²SCAN+rVV10 potentials and edges of a bulk crystal in our DFT code (6 atoms): 7 s on 16 vCPUs (AMD EPYC).", "HSE06 band edges of a bulk crystal in our DFT code (6 atoms): 9 s on 16 vCPUs (Intel Xeon).", "r²SCAN+rVV10 relaxation of a slab in our DFT code, 5 runs (12 to 24 atoms): 26 to 66 s each on 16 vCPUs (AMD EPYC).", "r²SCAN+rVV10 single point of a slab in our DFT code, 5 runs (12 to 24 atoms): 14 to 59 s each on 16 vCPUs (AMD EPYC).", "HSE06 band edges of BiOI, at listed points and over the zone, in our DFT code (6 atoms): 17 s on 16 vCPUs (Intel Xeon).", "HSE06 band edges of BiOI over the zone, without and with spin–orbit coupling, each started from r²SCAN, in our DFT code (6 atoms): 41 s on 16 vCPUs (Intel Xeon)."]}